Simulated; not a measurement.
{"formula": "Sr2GdO4", "space_group": "Pbam", "property": "magnetic ordering temperature, exchange couplings and magnons", "method": {"name": "r²SCAN linear response, with a classical Monte Carlo", "program": "The DFT code and UppASD 6.0.2"}, "notes": ["The spins are turned slightly, with all the electrons free to relax, and the energy is mapped on E = −Σ J e·e over pairs of unit vectors, so a positive J favours parallel spins.", "The Curie–Weiss temperature is much rougher than an ordering temperature, and can have the wrong sign where couplings compete.", "A coupling's neighbours are the number of such pairs that an atom of its first site has, on average.", "An element's sites are numbered as they come in the structure.", "The remaining notes are on the crystal's structure and ground state.", "Without a U, r²SCAN can turn an insulating oxide or halide with moments into a metal.", "r²SCAN can give a metal moments that are too large, or that the real one lacks, and can choose the wrong order."], "caution": "Some of these results are doubtful; see the notes after them.", "values": {"curie_temperature_K": 128, "mean_field_temperature_K": 145, "curie_weiss_temperature_K": 145, "model_keeps_the_order": true, "magnon_bandwidth_meV": 18, "spin_wave_stiffness_meV_Å2": 108, "exchange_stiffness_pJ_per_m": 2.3, "mean_spins_with_what_they_induce_μB": {"Gd": 6.0}, "chief_couplings": [{"pair": "Gd–Gd", "distance_Å": 3.61, "neighbours": 2, "J_meV": 2.24}, {"pair": "Gd–Gd", "distance_Å": 5.92, "neighbours": 4, "J_meV": 1.49}, {"pair": "Gd–Gd", "distance_Å": 6.19, "neighbours": 2, "J_meV": 0.96}, {"pair": "Gd–Gd", "distance_Å": 6.93, "neighbours": 8, "J_meV": 2.23}, {"pair": "Gd–Gd", "distance_Å": 7.16, "neighbours": 4, "J_meV": 0.22}, {"pair": "Gd–Gd", "distance_Å": 7.21, "neighbours": 2, "J_meV": 0.63}, {"pair": "Gd–Gd", "distance_Å": 9.33, "neighbours": 8, "J_meV": 0.2}]}, "structure": {"cell": {"a": 6.186, "b": 10.09, "c": 3.607}, "sites": [["Sr", "4g", 0.0685, 0.3221, 0], ["Gd", "2b", 0, 0, 0.5], ["O", "4g", 0.2278, 0.0477, 0], ["O", "4h", 0.1432, 0.8018, 0.5]], "relaxed_in": "r²SCAN", "starting_structure": "a guess, made by putting other elements into another crystal's structure, and relaxing or resizing it with learned potentials"}, "ground_state": {"method": "r²SCAN", "program": "dft", "energy_above_hull_meV_per_atom": 80, "magnetic_order": "ferromagnetic"}, "notes_on_the_results": {"notes": ["An oxide or a halide without a gap is often a false metal, whose couplings can be far from the real crystal's.", "In this calculation it is a metal. The moments on O1 (0.13 μB) and O2 (0.30 μB) count as induced, and not as spins. Induced moments are by Hirshfeld's partitioning.", "All of one atom's couplings add up to: Gd +37.4 meV. The model fades them out between 12 and 24 Å, and each sum is of the faded ones, though the chief couplings are given whole.", "In the model this order is stable against every small turn, so no spiral, canting or other order lies lower.", "The magnons are from linear spin-wave theory without anisotropy. Their stiffness is the geometric mean of three principal values that run from 81 to 150 meV Å². The higher magnons would be broadened by the electrons' spin flips.", "The response is on a k-mesh of 490 points, with a smearing of 0.1 eV.", "A metal's distant couplings converge slowly. In our test on 142 metals of up to 16 atoms, by the force theorem, a k-mesh 1.5 times as fine, with the couplings faded out by 36 Å, changed the mean-field temperature by a median 1%. It changed those stiffnesses and magnon speeds that we would give as values by a median 3%, and one in ten by over 14%, and it reversed the order's stability against small turns in 9 of the metals."]}, "run_times": {"this_property": ["r²SCAN single point (14 atoms, 72 k-points, spin-polarised, light settings): 16 s on 4 vCPUs (AMD EPYC).", "r²SCAN single point with exchange couplings (14 atoms, 490 k-points, spin-polarised): 17 min on 8 vCPUs (Intel Xeon).", "UppASD, classical Heisenberg Monte Carlo temperature scan with the model's ground state and spin waves (2 spins and 518 couplings per cell, supercells of some thousands of spins): 3.1 min on 2 vCPUs (AMD EPYC).", "Together these used 2.3 vCPU-hours."]}}